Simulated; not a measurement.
{"series": "The 180° wall on (10-10), the zigzag inversion boundary IDB*, in ZnO with about 25% of its Zn replaced, in arrangement 1", "what_changes": "the guests", "about": "These values are gathered from the members' own records, and the series may have further members that aren't given here. A pair of members is compared in the methods that have both. The methods disagree on it if two put it in opposite orders, each by more than any stated margin, and it's otherwise too close to tell if one is within that margin. Signs are counted likewise. A percentage is null where the mean size is within the margin. Agreement between methods doesn't show that they're right.", "quantities": [{"quantity": "the wall's energy, in mJ/m²", "methods_and_checks": ["Plane-wave PAW DFT at 0 K in the DFT code. The structures are r²SCAN+rVV10's, and the other methods are single points on those, scaled to their own lattices. No directly measured wall energy was found to check these against."], "members": [{"member": "Be", "r²SCAN+rVV10": 179.0, "r²SCAN": 162.0, "PBEsol": 162.0, "LDA": 191.0, "HSE06": 137.0}, {"member": "Ca", "r²SCAN+rVV10": 104.0, "r²SCAN": 95.0, "PBEsol": 94.0, "LDA": 109.0, "HSE06": 87.0}, {"member": "Cd", "r²SCAN+rVV10": 150.0, "r²SCAN": 135.0, "PBEsol": 132.0, "LDA": 153.0, "HSE06": 118.0}, {"member": "Mg", "r²SCAN+rVV10": 174.0, "r²SCAN": 159.0, "PBEsol": 155.0, "LDA": 177.0, "HSE06": 140.0}], "agreement": {"margin": 10.0, "all methods": {"on_each_member's_sign": {"agree": 4, "disagree": 0}, "on_each_pair's_order": {"agree": 5, "disagree": 0, "too_close_to_tell": 1}}, "r²SCAN against r²SCAN+rVV10": {"on_each_member's_sign": {"agree": 4, "disagree": 0}, "on_each_pair's_order": {"agree": 5, "disagree": 0, "too_close_to_tell": 1}, "mean_difference": -14.0, "mean_absolute_difference_as_percent_of_the_mean_size": 9.2, "mean_absolute_difference_in_changes_between_members_as_percent_of_their_mean_size": 9.6}, "PBEsol against r²SCAN+rVV10": {"on_each_member's_sign": {"agree": 4, "disagree": 0}, "on_each_pair's_order": {"agree": 5, "disagree": 0, "too_close_to_tell": 1}, "mean_difference": -16.0, "mean_absolute_difference_as_percent_of_the_mean_size": 10.5, "mean_absolute_difference_in_changes_between_members_as_percent_of_their_mean_size": 11.2}, "LDA against r²SCAN+rVV10": {"on_each_member's_sign": {"agree": 4, "disagree": 0}, "on_each_pair's_order": {"agree": 5, "disagree": 0, "too_close_to_tell": 1}, "mean_difference": 5.75, "mean_absolute_difference_as_percent_of_the_mean_size": 3.8, "mean_absolute_difference_in_changes_between_members_as_percent_of_their_mean_size": 11.6}, "HSE06 against r²SCAN+rVV10": {"on_each_member's_sign": {"agree": 4, "disagree": 0}, "on_each_pair's_order": {"agree": 5, "disagree": 0, "too_close_to_tell": 1}, "mean_difference": -31.2, "mean_absolute_difference_as_percent_of_the_mean_size": 20.6, "mean_absolute_difference_in_changes_between_members_as_percent_of_their_mean_size": 30.9}}}, {"quantity": "the mean barrier to one step of the wall, in mJ/m²", "methods_and_checks": ["Plane-wave PAW DFT at 0 K in the DFT code. The structures are r²SCAN+rVV10's, and the other methods are single points on those, scaled to their own lattices. These barriers are for a periodic cell, and none has been checked against a measurement. In AlN eight defects' effects on one changed by 100% of their mean size, on average, in a cell of twice the area. The wall was held flat, so that all the rows of atoms in one plane reverse together. A wall that moves row by row meets lower barriers."], "members": [{"member": "Be", "r²SCAN+rVV10": 278.0, "r²SCAN": 270.0, "PBEsol": 278.0, "LDA": 311.0, "HSE06": 259.0}, {"member": "Ca", "r²SCAN+rVV10": 167.0, "r²SCAN": 163.0, "PBEsol": 158.0, "LDA": 178.0, "HSE06": 158.0}, {"member": "Cd", "r²SCAN+rVV10": 219.0, "r²SCAN": 214.0, "PBEsol": 210.0, "LDA": 233.0, "HSE06": 213.0}, {"member": "Mg", "r²SCAN+rVV10": 220.0, "r²SCAN": 216.0, "PBEsol": 211.0, "LDA": 235.0, "HSE06": 215.0}], "agreement": {"margin": 10.0, "all methods": {"on_each_member's_sign": {"agree": 4, "disagree": 0}, "on_each_pair's_order": {"agree": 5, "disagree": 0, "too_close_to_tell": 1}}, "r²SCAN against r²SCAN+rVV10": {"on_each_member's_sign": {"agree": 4, "disagree": 0}, "on_each_pair's_order": {"agree": 5, "disagree": 0, "too_close_to_tell": 1}, "mean_difference": -5.25, "mean_absolute_difference_as_percent_of_the_mean_size": 2.4, "mean_absolute_difference_in_changes_between_members_as_percent_of_their_mean_size": 3.9}, "PBEsol against r²SCAN+rVV10": {"on_each_member's_sign": {"agree": 4, "disagree": 0}, "on_each_pair's_order": {"agree": 5, "disagree": 0, "too_close_to_tell": 1}, "mean_difference": -6.75, "mean_absolute_difference_as_percent_of_the_mean_size": 3.1, "mean_absolute_difference_in_changes_between_members_as_percent_of_their_mean_size": 8.1}, "LDA against r²SCAN+rVV10": {"on_each_member's_sign": {"agree": 4, "disagree": 0}, "on_each_pair's_order": {"agree": 5, "disagree": 0, "too_close_to_tell": 1}, "mean_difference": 18.2, "mean_absolute_difference_as_percent_of_the_mean_size": 8.3, "mean_absolute_difference_in_changes_between_members_as_percent_of_their_mean_size": 20.1}, "HSE06 against r²SCAN+rVV10": {"on_each_member's_sign": {"agree": 4, "disagree": 0}, "on_each_pair's_order": {"agree": 5, "disagree": 0, "too_close_to_tell": 1}, "mean_difference": -9.75, "mean_absolute_difference_as_percent_of_the_mean_size": 4.4, "mean_absolute_difference_in_changes_between_members_as_percent_of_their_mean_size": 13.5}}}]}